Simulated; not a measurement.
{"material": "P6₃/mmc PtSb(10-10) on Pm-3m SrTiO₃(100)", "family": "metals on semiconductors and insulators", "design": {"substrate": "SrTiO3", "film": "PtSb", "fit": 1}, "method": "One abrupt interface between two stoichiometric slabs in vacuum, at 0 K, with the film strained to the substrate. Indices are on the axes of each space group's standard setting. Each crystal was relaxed beforehand in r²SCAN+rVV10 in VASP. The learned potential PET-MAD ranked its faces and endings, and with D3 chose the arrangement, and but for magnetic metals and some other magnets set the film's thinning and inner displacements and each slab's far face, which DFT holds as they are. r²SCAN+rVV10 in our DFT code (PAW, 480 eV, dipole correction) relaxed up to 6 Å on each side of the interface, and the same atoms of each slab alone, for up to three pairs of endings. The values are those of the pair with the highest work of separation less the cost of its two cuts, which is the potential's less what the bare slabs gain in DFT. Band edges are those of the unstrained bulk crystals in HSE06, plus any spin–orbit shift from r²SCAN in VASP, lined up by the atoms' potentials in each slab's middle, and followed to the interface along any field there.", "check_against_measurements": {"summary": "The barriers were compared with published measurements on 249 pairs, whatever face was measured and with a pair's two barriers related by its measured gap, and were 0.45 eV off for electrons and 0.53 for holes (root mean square), with the largest misses on wide gaps. Their differences between two substrates under one metal beat predicting none, though for electrons only narrowly without the gaps of over 5 eV, but those between two metals on one substrate didn't: they were 0.44 eV off against 0.38, though 70% of those measured at 0.2 eV or more had the right sign. The works were compared with those of 62 pairs, mostly from liquid drops on ceramics or glass and then raised by 28% (the median by which the solid metals' calculated surface energies exceed their liquids' measured surface tensions), and were 0.76 J/m² too high on average, most of all on nitrides, SiC and diamond, and their differences were worse than predicting none (1.04 against 0.54 J/m²). The dipole is unchecked. Where two metals' barriers were calculated to differ by 0.65 eV or more, the measured difference was typically a third of that, so a ranking of metals is the calculation's, and may not hold in real contacts. The 25 electron barriers that were calculated at 0.6 eV or less, with 1.5 eV or more for holes, were 0.5 eV too low on average. About a fifth of the library was added after this comparison: most of its magnets, ordered alloys and semimetals, every crystal of over 24 atoms, and those with Pr, Nd or a noble gas. Eleven electron barriers with those metals, seven of them Cr's, were then 0.77 eV off, or 0.43 without Cr on BN, which was 2.2 eV too low. Three more were stopped unfinished.", "properties": {"electron barrier": {"bar": "missed, with an error in a change of substrate of 0.63 eV, against a bar of 0.40 and 1.31 for predicting no change", "least_change_taken_as_resolved": "0.65 eV"}, "hole barrier": {"bar": "missed, with an error in a change of substrate of 0.80 eV, against a bar of 0.40 and 1.71 for predicting no change", "least_change_taken_as_resolved": "0.8 eV"}}, "failed": {"a barrier's change between two metals on one substrate": "an error of 0.44 eV, against a bar of 0.40 and 0.38 for predicting no change", "work of separation": "an error in a change of 1.04 J/m², against a bar of 0.45 and 0.54 for predicting no change"}}, "known_limit": "Against measurements of liquid metals on crystals with a gap, this method's works of separation did worse than predicting no change. They are those of ideal, clean faces, and can be many times the measured ones, above all on diamond, SiC and nitrides.", "warnings": ["Nothing tests how far the two crystals would react in time, or whether this interface could be grown. Other faces, endings or oxygen contents can give very different values."], "caution": "Some of these results are doubtful; see the notes after them.", "substrate": {"formula": "SrTiO3", "space_group": "Pm-3m", "lattice_lengths_A": [3.902, 3.902, 3.902], "face": "(100)", "cells_in_the_ending": 1, "outer_planes_before_relaxing": "TiO₂, SrO at 2.0 Å", "on_the_relaxed_bare_face": "each element's outermost atom lies at a depth of 0.0 Å for O, 0.1 Å for Ti and 1.8 Å for Sr", "hse06_gap_eV": 3.34, "r2scan_rvv10_gap_without_spin_orbit_coupling_eV": 2.27, "spin_orbit_coupling_included": true, "bare_ionisation_energy_eV": 7.15, "bare_electron_affinity_eV": 3.82}, "film": {"formula": "PtSb", "space_group": "P6_3/mmc", "lattice_lengths_A": [4.16, 4.16, 5.52], "face": "(10-10)", "cells_in_the_ending": 1, "outer_planes_before_relaxing": "Sb, Pt₂ at 1.2 Å, Sb at 2.4 Å", "on_the_relaxed_bare_face": "each element's outermost atom lies at a depth of 0.0 Å for Sb and 1.2 Å for Pt", "note": "The lattice lengths are the unstrained crystal's, and the bare levels the strained film's.", "bare_work_function_eV": 4.63}, "fit": "4 cells of PtSb(10-10) on 6 of SrTiO₃(100), with [0001] along [011], in 91.4 Å² and 214 atoms; the film is strained by +0.0% and −0.5% in the plane and +0.3% along its normal", "values": {"electron_barrier_eV": 0.31, "hole_barrier_eV": 3.02, "work_of_separation_J_per_m2": 0.48, "shortest_distance_across_A": 2.08, "interface_dipole_eV": 0.5}, "standard_errors": {"work_of_separation_J_per_m2": 0.01, "electron_barrier_eV": 0.99, "hole_barrier_eV": 0.99, "interface_dipole_eV": 0.37, "shortest_distance_across_A": 0.44}, "definitions": {"electron_barrier_eV": "The substrate's conduction edge less the Fermi level.", "hole_barrier_eV": "The Fermi level less the substrate's valence edge.", "work_of_separation_J_per_m2": "The energy to part the interface into two relaxed slabs, with the film still strained.", "shortest_distance_across_A": "The shortest distance between an atom of the substrate and one of the film.", "interface_dipole_eV": "How far joining raises the film's levels against the substrate's, from where a common vacuum level puts them.", "standard_errors": "Rough allowances for tied endings, a field in a slab, charge in r²SCAN's bands or a semimetal's gap on the k-mesh. They aren't statistical, and leave out the method's own error."}, "search": ["the learned potential PET-MAD, with D3's dispersion, relaxed 32 placings of 2 pairs of endings, and has a work of separation of 0.60 J/m² for this one", "SrTiO₃ ends, before relaxing and in one cell of its face, in TiO₂, SrO at 2.0 Å", "PtSb ends, before relaxing and in one cell of its face, in Sb, Pt₂ at 1.2 Å, Sb at 2.4 Å"], "other_endings": ["in the same DFT with SrTiO₃ ending in SrO, TiO₂ at 2.0 Å, which ranks 0.04 J/m² behind: electron barrier 2.24 eV, hole barrier 1.09 eV, dipole +1.13 eV and work of separation 0.45 J/m², with a bare ionisation energy of 4.59 eV for SrTiO₃ and Sb–O nearest across (its joined cell's furthest atom, of Sb, moved 0.22 Å; less sure, for a field in a slab)", "another pair of endings ties with the first, in this ranking or in the potential's alone, so its values could have come first"], "bonding": "shortest distance across 2.08 Å (Sb–O, the film's atom first); contacts within 1.17 times their covalent radii and 0.7 Å of both atoms' shortest: Sb–O 2.2 per nm² at 2.08 Å, Sb–Ti 2.2 per nm² at 2.86 Å, Pt–Ti 2.2 per nm² at 3.45 Å", "structure": {"cell_A": [[3.902, 3.902, 0.0], [-11.706, 11.706, 0.0], [0.0, 0.0, 46.08]], "symbols": "Sr O Ti O O Sr O Ti O O Sr O Ti O O Sr O Ti O O Sr O Ti O O Sr O Ti O O Sr O Ti O O Sr O Ti O O Sr O Ti O O Sr O Ti O O Sr O Ti O O Sr O Ti O O Sr O Ti O O Sr O Ti O O Sr O Ti O O Sr O Ti O O Sr O Ti O O Sr O Ti O O Sr O Ti O O Sr O Ti O O Sr O Ti O O Sr O Ti O O Sr O Ti O O Sr O Ti O O Sr O Ti O O Sr O Ti O O Sr O Ti O O Sr O Ti O O Sr O Ti O O Sr O Ti O O Sb Pt Pt Sb Sb Pt Pt Sb Sb Pt Pt Sb Sb Pt Pt Sb Sb Pt Pt Sb Sb Pt Pt Sb Sb Pt Pt Sb Sb Pt Pt Sb Sb Pt Pt Sb Sb Pt Pt Sb Sb Pt Pt Sb Sb Pt Pt Sb Sb Pt Pt Sb Sb Pt Pt Sb Sb Pt Pt Sb Sb Pt Pt Sb", "substrate_atoms": 150, "positions_from_the_learned_potential_A": [[-7.8, 7.81, 6.83], [-5.86, 9.75, 6.62], [-5.85, 9.76, 8.52], [-7.81, 9.75, 8.57], [-5.85, 7.8, 8.57], [-7.8, 7.8, 10.58], [-5.85, 9.75, 10.54], [-5.85, 9.76, 12.47], [-7.8, 9.76, 12.47], [-5.85, 7.8, 12.47], [-7.8, 7.8, 14.42], [-5.85, 9.76, 14.42], [-5.85, 9.76, 16.37], [-7.8, 9.76, 16.37], [-5.85, 7.8, 16.37], [-7.8, 7.8, 18.32], [-5.85, 9.76, 18.32], [-5.86, 9.77, 20.24], [-7.78, 9.73, 20.29], [-5.82, 7.8, 20.27], [-7.79, 7.83, 22.26], [-5.76, 9.68, 22.25], [-5.87, 9.94, 24.11], [-7.75, 9.75, 23.97], [-5.84, 7.75, 24.48], [-7.8, 11.71, 6.83], [-5.86, 13.65, 6.62], [-9.75, 9.76, 8.52], [-7.81, 13.65, 8.57], [-5.85, 11.7, 8.57], [-7.8, 11.71, 10.58], [-5.85, 13.66, 10.54], [-5.85, 13.66, 12.47], [-7.8, 13.66, 12.47], [-5.85, 11.71, 12.47], [-7.8, 11.71, 14.42], [-5.85, 13.66, 14.42], [-5.85, 13.66, 16.37], [-7.8, 13.66, 16.37], [-5.85, 11.71, 16.37], [-7.8, 11.71, 18.32], [-5.85, 13.66, 18.32], [-9.76, 9.77, 20.24], [-7.8, 13.68, 20.29], [-5.86, 11.69, 20.28], [-7.79, 11.75, 22.21], [-5.85, 13.61, 22.17], [-9.73, 9.88, 24.03], [-7.76, 13.64, 24.11], [-5.82, 11.72, 24.11], [-3.9, 3.9, 6.83], [-1.95, 5.85, 6.62], [-1.95, 5.85, 8.52], [-3.9, 5.85, 8.57], [-1.95, 3.9, 8.57], [-3.9, 3.9, 10.58], [-1.95, 5.85, 10.54], [-1.95, 5.85, 12.47], [-3.9, 5.85, 12.47], [-1.95, 3.9, 12.47], [-3.9, 3.9, 14.42], [-1.95, 5.85, 14.42], [-1.95, 5.85, 16.37], [-3.9, 5.85, 16.37], [-1.95, 3.9, 16.37], [-3.9, 3.9, 18.32], [-1.95, 5.85, 18.32], [-1.98, 5.85, 20.24], [-3.9, 5.82, 20.3], [-1.92, 3.89, 20.29], [-0.05, 7.79, 22.21], [-1.9, 5.86, 22.17], [-2.08, 5.82, 24.02], [-3.91, 5.84, 23.95], [-1.94, 3.86, 23.97], [-3.9, 7.81, 6.83], [-1.95, 9.75, 6.62], [-5.85, 5.85, 8.52], [-3.9, 9.75, 8.57], [-1.95, 7.8, 8.57], [-3.9, 7.8, 10.58], [-1.95, 9.75, 10.54], [-1.95, 9.76, 12.47], [-3.9, 9.76, 12.47], [-1.95, 7.8, 12.47], [-3.9, 7.8, 14.42], [-1.95, 9.76, 14.42], [-1.95, 9.76, 16.37], [-3.9, 9.76, 16.37], [-1.95, 7.8, 16.37], [-3.9, 7.8, 18.32], [-1.95, 9.76, 18.32], [-1.99, 9.76, 20.23], [-3.89, 9.78, 20.23], [-1.97, 7.81, 20.28], [-3.97, 7.79, 22.25], [-2.04, 9.81, 22.26], [-2.07, 9.59, 24.11], [-3.9, 9.71, 24.21], [-1.94, 7.76, 24.12], [-11.7, 11.71, 6.83], [-9.76, 13.65, 6.62], [1.95, 1.95, 8.52], [-0.0, 1.95, 8.57], [-9.76, 11.7, 8.57], [-11.7, 11.71, 10.58], [-9.76, 13.66, 10.54], [1.95, 1.95, 12.47], [0.0, 1.95, 12.47], [-9.76, 11.71, 12.47], [0.0, 0.0, 14.42], [1.95, 1.95, 14.42], [1.95, 1.95, 16.37], [0.0, 1.95, 16.37], [-9.76, 11.71, 16.37], [0.0, 0.0, 18.32], [1.95, 1.95, 18.32], [1.94, 1.98, 20.23], [0.02, 1.93, 20.27], [-9.72, 11.71, 20.3], [0.02, 0.07, 22.24], [1.89, 2.05, 22.26], [-9.6, 13.77, 24.1], [0.05, 1.94, 24.49], [-9.74, 11.72, 23.95], [0.0, 3.9, 6.83], [1.95, 5.85, 6.62], [-1.95, 1.95, 8.52], [-0.0, 5.85, 8.57], [1.95, 3.9, 8.57], [0.0, 3.9, 10.58], [1.95, 5.85, 10.54], [1.95, 5.85, 12.47], [0.0, 5.85, 12.47], [1.95, 3.9, 12.47], [0.0, 3.9, 14.42], [1.95, 5.85, 14.42], [1.95, 5.85, 16.37], [0.0, 5.85, 16.37], [1.95, 3.9, 16.37], [0.0, 3.9, 18.32], [1.95, 5.85, 18.32], [1.93, 5.85, 20.24], [0.02, 5.87, 20.28], [1.95, 3.9, 20.23], [-0.03, 3.89, 22.25], [2.03, 5.75, 22.25], [1.77, 5.87, 24.11], [-0.0, 5.83, 24.11], [2.0, 3.9, 24.22], [-8.25, 14.11, 39.46], [1.02, 2.9, 38.23], [2.96, 4.83, 38.23], [-1.42, 3.38, 37.17], [2.0, 3.87, 35.9], [-0.45, 4.36, 34.73], [-2.39, 2.41, 34.73], [0.05, 1.92, 33.53], [-8.24, 14.12, 32.34], [1.02, 2.9, 31.15], [-0.93, 0.94, 31.14], [-1.44, 3.36, 29.97], [2.0, 3.87, 28.74], [-9.2, 13.16, 27.51], [-11.18, 11.19, 27.66], [0.04, 1.91, 26.53], [0.53, 5.33, 39.46], [-1.9, 5.83, 38.23], [0.04, 7.76, 38.23], [-4.35, 6.31, 37.17], [-0.93, 6.8, 35.9], [-3.37, 7.28, 34.73], [-5.32, 5.34, 34.73], [-2.88, 4.85, 33.53], [0.54, 5.34, 32.34], [-1.91, 5.82, 31.15], [0.03, 7.76, 31.12], [-4.36, 6.3, 29.97], [-0.93, 6.8, 28.7], [-0.44, 4.33, 27.68], [1.47, 6.27, 27.48], [-2.87, 4.85, 26.58], [-2.39, 8.26, 39.46], [-4.83, 8.75, 38.23], [-2.89, 10.69, 38.23], [-7.27, 9.23, 37.17], [-3.86, 9.72, 35.9], [-6.3, 10.21, 34.73], [-8.24, 8.26, 34.73], [-5.81, 7.77, 33.53], [-2.39, 8.26, 32.34], [-4.82, 8.75, 31.14], [-6.79, 6.8, 31.15], [-7.25, 9.25, 29.97], [-3.86, 9.72, 28.74], [-3.38, 7.28, 27.67], [-1.45, 9.21, 27.51], [-5.8, 7.77, 26.52], [-5.32, 11.18, 39.46], [-7.76, 11.68, 38.23], [-5.82, 13.61, 38.23], [-10.2, 12.16, 37.17], [-6.78, 12.65, 35.9], [-9.23, 13.14, 34.73], [-11.17, 11.19, 34.73], [-8.73, 10.7, 33.53], [-5.32, 11.19, 32.34], [-7.75, 11.69, 31.12], [-9.7, 9.73, 31.15], [-10.18, 12.18, 29.97], [-6.78, 12.65, 28.7], [-6.26, 10.24, 27.48], [-8.23, 8.26, 27.68], [-8.74, 10.68, 26.57]], "relaxed_positions_A": [[-7.8, 7.81, 6.83], [-5.86, 9.75, 6.62], [-5.85, 9.76, 8.52], [-7.81, 9.75, 8.57], [-5.85, 7.8, 8.57], [-7.8, 7.8, 10.58], [-5.85, 9.75, 10.54], [-5.85, 9.76, 12.47], [-7.8, 9.76, 12.47], [-5.85, 7.8, 12.47], [-7.8, 7.8, 14.42], [-5.85, 9.76, 14.42], [-5.85, 9.76, 16.37], [-7.8, 9.76, 16.37], [-5.85, 7.8, 16.37], [-7.8, 7.8, 18.32], [-5.85, 9.76, 18.32], [-5.86, 9.77, 20.26], [-7.78, 9.73, 20.27], [-5.81, 7.8, 20.25], [-7.79, 7.84, 22.29], [-5.78, 9.68, 22.24], [-5.88, 9.93, 24.12], [-7.74, 9.77, 24.02], [-5.83, 7.77, 24.41], [-7.8, 11.71, 6.83], [-5.86, 13.65, 6.62], [-9.75, 9.76, 8.52], [-7.81, 13.65, 8.57], [-5.85, 11.7, 8.57], [-7.8, 11.71, 10.58], [-5.85, 13.66, 10.54], [-5.85, 13.66, 12.47], [-7.8, 13.66, 12.47], [-5.85, 11.71, 12.47], [-7.8, 11.71, 14.42], [-5.85, 13.66, 14.42], [-5.85, 13.66, 16.37], [-7.8, 13.66, 16.37], [-5.85, 11.71, 16.37], [-7.8, 11.71, 18.32], [-5.85, 13.66, 18.32], [-9.76, 9.78, 20.26], [-7.8, 13.69, 20.3], [-5.87, 11.7, 20.29], [-7.8, 11.74, 22.23], [-5.79, 13.66, 22.18], [-9.75, 9.86, 24.05], [-7.76, 13.65, 24.04], [-5.81, 11.74, 24.07], [-3.9, 3.9, 6.83], [-1.95, 5.85, 6.62], [-1.95, 5.85, 8.52], [-3.9, 5.85, 8.57], [-1.95, 3.9, 8.57], [-3.9, 3.9, 10.58], [-1.95, 5.85, 10.54], [-1.95, 5.85, 12.47], [-3.9, 5.85, 12.47], [-1.95, 3.9, 12.47], [-3.9, 3.9, 14.42], [-1.95, 5.85, 14.42], [-1.95, 5.85, 16.37], [-3.9, 5.85, 16.37], [-1.95, 3.9, 16.37], [-3.9, 3.9, 18.32], [-1.95, 5.85, 18.32], [-1.98, 5.86, 20.26], [-3.91, 5.81, 20.28], [-1.92, 3.88, 20.27], [-0.04, 7.8, 22.23], [-1.95, 5.8, 22.18], [-2.06, 5.85, 24.05], [-3.91, 5.84, 24.01], [-1.97, 3.84, 24.02], [-3.9, 7.81, 6.83], [-1.95, 9.75, 6.62], [-5.85, 5.85, 8.52], [-3.9, 9.75, 8.57], [-1.95, 7.8, 8.57], [-3.9, 7.8, 10.58], [-1.95, 9.75, 10.54], [-1.95, 9.76, 12.47], [-3.9, 9.76, 12.47], [-1.95, 7.8, 12.47], [-3.9, 7.8, 14.42], [-1.95, 9.76, 14.42], [-1.95, 9.76, 16.37], [-3.9, 9.76, 16.37], [-1.95, 7.8, 16.37], [-3.9, 7.8, 18.32], [-1.95, 9.76, 18.32], [-1.99, 9.77, 20.25], [-3.89, 9.78, 20.23], [-1.98, 7.8, 20.3], [-3.98, 7.8, 22.28], [-2.01, 9.84, 22.25], [-2.05, 9.63, 24.11], [-3.88, 9.73, 24.18], [-1.94, 7.76, 24.04], [-11.7, 11.71, 6.83], [-9.76, 13.65, 6.62], [1.95, 1.95, 8.52], [-0.0, 1.95, 8.57], [-9.76, 11.7, 8.57], [-11.7, 11.71, 10.58], [-9.76, 13.66, 10.54], [1.95, 1.95, 12.47], [0.0, 1.95, 12.47], [-9.76, 11.71, 12.47], [0.0, 0.0, 14.42], [1.95, 1.95, 14.42], [1.95, 1.95, 16.37], [0.0, 1.95, 16.37], [-9.76, 11.71, 16.37], [0.0, 0.0, 18.32], [1.95, 1.95, 18.32], [1.93, 1.98, 20.25], [0.01, 1.92, 20.25], [-9.71, 11.71, 20.28], [0.01, 0.07, 22.28], [1.86, 2.01, 22.25], [-9.63, 13.76, 24.11], [0.03, 1.93, 24.41], [-9.74, 11.72, 24.01], [0.0, 3.9, 6.83], [1.95, 5.85, 6.62], [-1.95, 1.95, 8.52], [-0.0, 5.85, 8.57], [1.95, 3.9, 8.57], [0.0, 3.9, 10.58], [1.95, 5.85, 10.54], [1.95, 5.85, 12.47], [0.0, 5.85, 12.47], [1.95, 3.9, 12.47], [0.0, 3.9, 14.42], [1.95, 5.85, 14.42], [1.95, 5.85, 16.37], [0.0, 5.85, 16.37], [1.95, 3.9, 16.37], [0.0, 3.9, 18.32], [1.95, 5.85, 18.32], [1.93, 5.86, 20.26], [0.01, 5.87, 20.29], [1.93, 3.9, 20.23], [-0.04, 3.88, 22.29], [2.03, 5.78, 22.24], [1.77, 5.88, 24.12], [-0.03, 5.81, 24.07], [1.98, 3.88, 24.18], [-8.25, 14.1, 39.48], [1.02, 2.89, 38.25], [2.96, 4.82, 38.25], [-1.42, 3.37, 37.2], [2.0, 3.86, 35.93], [-0.44, 4.35, 34.75], [-2.39, 2.4, 34.76], [0.05, 1.91, 33.55], [-8.24, 14.1, 32.37], [1.0, 2.91, 31.17], [-0.91, 0.91, 31.17], [-1.44, 3.34, 29.98], [2.0, 3.86, 28.76], [-9.22, 13.15, 27.54], [-11.18, 11.17, 27.68], [0.03, 1.9, 26.49], [0.53, 5.32, 39.48], [-1.9, 5.82, 38.25], [0.04, 7.75, 38.25], [-4.34, 6.3, 37.2], [-0.93, 6.78, 35.93], [-3.37, 7.27, 34.75], [-5.32, 5.33, 34.76], [-2.88, 4.84, 33.55], [0.54, 5.32, 32.37], [-1.91, 5.8, 31.17], [0.03, 7.75, 31.17], [-4.37, 6.28, 29.98], [-0.92, 6.8, 28.73], [-0.44, 4.34, 27.7], [1.49, 6.27, 27.53], [-2.89, 4.82, 26.58], [-2.39, 8.25, 39.48], [-4.83, 8.74, 38.25], [-2.89, 10.68, 38.25], [-7.27, 9.22, 37.2], [-3.86, 9.71, 35.93], [-6.3, 10.2, 34.75], [-8.24, 8.25, 34.76], [-5.81, 7.76, 33.55], [-2.39, 8.25, 32.37], [-4.8, 8.72, 31.17], [-6.8, 6.81, 31.17], [-7.24, 9.26, 29.98], [-3.85, 9.72, 28.76], [-3.36, 7.29, 27.68], [-1.44, 9.23, 27.55], [-5.79, 7.78, 26.49], [-5.32, 11.17, 39.48], [-7.76, 11.67, 38.25], [-5.82, 13.6, 38.25], [-10.2, 12.15, 37.2], [-6.78, 12.64, 35.93], [-9.22, 13.13, 34.75], [-11.17, 11.18, 34.76], [-8.73, 10.69, 33.55], [-5.32, 11.18, 32.37], [-7.74, 11.68, 31.17], [-9.69, 9.72, 31.17], [-10.17, 12.18, 29.98], [-6.79, 12.63, 28.72], [-6.26, 10.22, 27.53], [-8.23, 8.25, 27.7], [-8.71, 10.7, 26.58]], "largest_force_eV_per_A": 0.035}, "notes_on_the_results": {"warnings": ["The Fermi level has reached r²SCAN's own conduction band, whose carriers hold it back, so the barriers are less sure. The edges are read just behind the relaxed atoms."]}, "run_times": ["structure search with the learned potential PET-MAD and D3 (214 atoms): 372 s on 16 vCPUs (Intel Xeon).", "r²SCAN+rVV10 potentials and edges of a bulk crystal in our DFT code (5 atoms): 4 s on 16 vCPUs (AMD EPYC).", "HSE06 band edges of a bulk crystal in our DFT code (5 atoms): 5 s on 16 vCPUs (Intel Xeon).", "r²SCAN+rVV10 relaxation of a slab in our DFT code, 6 runs (64 to 214 atoms): 96 to 4,641 s each on 16 vCPUs (AMD EPYC, Intel Xeon).", "r²SCAN+rVV10 single point of a slab in our DFT code, 4 runs (64 to 214 atoms): 94 to 1,254 s each on 16 vCPUs (Intel Xeon).", "r²SCAN+rVV10 single point of a slab in our DFT code (214 atoms): 317 s on 60 vCPUs (AMD EPYC)."]}